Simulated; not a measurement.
{"material": "R-3m Y₂C(10-14) on I-42d MgGeP₂(101)", "family": "metals on semiconductors and insulators", "design": {"substrate": "MgGeP2", "film": "Y2C", "fit": 1}, "method": "One abrupt interface between two stoichiometric slabs in vacuum, at 0 K, with the film strained to the substrate. Indices are on the axes of each space group's standard setting. Each crystal was relaxed beforehand in r²SCAN+rVV10 in VASP. The learned potential PET-MAD ranked its faces and endings, and with D3 chose the arrangement, and but for magnetic metals and some other magnets set the film's thinning and inner displacements and each slab's far face, which DFT holds as they are. r²SCAN+rVV10 in our DFT code (PAW, 480 eV, dipole correction) relaxed up to 6 Å on each side of the interface, and the same atoms of each slab alone, for up to three pairs of endings. The values are those of the pair with the highest work of separation less the cost of its two cuts, which is the potential's less what the bare slabs gain in DFT. Band edges are those of the unstrained bulk crystals in HSE06, plus any spin–orbit shift from r²SCAN in VASP, lined up by the atoms' potentials in each slab's middle, and followed to the interface along any field there.", "check_against_measurements": {"summary": "The barriers were compared with published measurements on 249 pairs, whatever face was measured and with a pair's two barriers related by its measured gap, and were 0.45 eV off for electrons and 0.53 for holes (root mean square), with the largest misses on wide gaps. Their differences between two substrates under one metal beat predicting none, though for electrons only narrowly without the gaps of over 5 eV, but those between two metals on one substrate didn't: they were 0.44 eV off against 0.38, though 70% of those measured at 0.2 eV or more had the right sign. The works were compared with those of 62 pairs, mostly from liquid drops on ceramics or glass and then raised by 28% (the median by which the solid metals' calculated surface energies exceed their liquids' measured surface tensions), and were 0.76 J/m² too high on average, most of all on nitrides, SiC and diamond, and their differences were worse than predicting none (1.04 against 0.54 J/m²). The dipole is unchecked. Where two metals' barriers were calculated to differ by 0.65 eV or more, the measured difference was typically a third of that, so a ranking of metals is the calculation's, and may not hold in real contacts. The 25 electron barriers that were calculated at 0.6 eV or less, with 1.5 eV or more for holes, were 0.5 eV too low on average. About a fifth of the library was added after this comparison: most of its magnets, ordered alloys and semimetals, every crystal of over 24 atoms, and those with Pr, Nd or a noble gas. Eleven electron barriers with those metals, seven of them Cr's, were then 0.77 eV off, or 0.43 without Cr on BN, which was 2.2 eV too low. Three more were stopped unfinished.", "properties": {"electron barrier": {"bar": "missed, with an error in a change of substrate of 0.63 eV, against a bar of 0.40 and 1.31 for predicting no change", "least_change_taken_as_resolved": "0.65 eV"}, "hole barrier": {"bar": "missed, with an error in a change of substrate of 0.80 eV, against a bar of 0.40 and 1.71 for predicting no change", "least_change_taken_as_resolved": "0.8 eV"}}, "failed": {"a barrier's change between two metals on one substrate": "an error of 0.44 eV, against a bar of 0.40 and 0.38 for predicting no change", "work of separation": "an error in a change of 1.04 J/m², against a bar of 0.45 and 0.54 for predicting no change"}}, "known_limit": "Against measurements of liquid metals on crystals with a gap, this method's works of separation did worse than predicting no change. They are those of ideal, clean faces, and can be many times the measured ones, above all on diamond, SiC and nitrides. Our DFT code often warns that a k-mesh, which is shifted off Γ, lacks the crystal's symmetry. For 107 bulk crystals with that warning, the HSE06 gaps were within 0.1 eV of VASP's. Its effect on the slabs is untested.", "warnings": ["Nothing tests how far the two crystals would react in time, or whether this interface could be grown. Other faces, endings or oxygen contents can give very different values."], "caution": "Some of these results are doubtful; see the notes after them.", "substrate": {"formula": "MgGeP2", "space_group": "I-42d", "lattice_lengths_A": [5.746, 5.746, 10.588], "face": "(101)", "cells_in_the_ending": 2, "outer_planes_before_relaxing": "P, Mg₂ at 0.6 Å, P₂ at 1.4 Å, Ge₂ at 1.9 Å", "on_the_relaxed_bare_face": "each element's outermost atom lies at a depth of 0.0 Å for P, 0.7 Å for Mg and 1.4 Å for Ge", "hse06_gap_eV": 2.09, "r2scan_rvv10_gap_without_spin_orbit_coupling_eV": 1.67, "spin_orbit_coupling_included": true, "bare_ionisation_energy_eV": 5.21, "bare_electron_affinity_eV": 3.12}, "film": {"formula": "Y2C", "space_group": "R-3m", "lattice_lengths_A": [3.61, 3.61, 18.305], "face": "(10-14)", "cells_in_the_ending": 1, "outer_planes_before_relaxing": "Y₂C, Y₂C at 2.7 Å", "on_the_relaxed_bare_face": "each element's outermost atom lies at a depth of 0.0 Å for Y and 0.2 Å for C", "note": "The lattice lengths are the unstrained crystal's, and the bare levels the strained film's.", "bare_work_function_eV": 2.84}, "fit": "5 cells of Y₂C(10-14) on 4 of MgGeP₂(101), with [04-4-1] along [13-1], in 138.4 Å² and 203 atoms; the film is strained by +2.4% and +1.4% in the plane and −1.4% along its normal", "values": {"electron_barrier_eV": 0.6, "hole_barrier_eV": 1.48, "work_of_separation_J_per_m2": 2.18, "shortest_distance_across_A": 1.79, "interface_dipole_eV": -0.88}, "standard_errors": {}, "definitions": {"electron_barrier_eV": "The substrate's conduction edge less the Fermi level.", "hole_barrier_eV": "The Fermi level less the substrate's valence edge.", "work_of_separation_J_per_m2": "The energy to part the interface into two relaxed slabs, with the film still strained.", "shortest_distance_across_A": "The shortest distance between an atom of the substrate and one of the film.", "interface_dipole_eV": "How far joining raises the film's levels against the substrate's, from where a common vacuum level puts them."}, "search": ["the learned potential PET-MAD, with D3's dispersion, relaxed 32 placings, and has a work of separation of 2.40 J/m² for this one", "MgGeP₂(101) is made neutral by a partly filled outer plane, and ends, before relaxing and in 2 cells of its face, in P, Mg₂ at 0.6 Å, P₂ at 1.4 Å, Ge₂ at 1.9 Å", "Y₂C ends, before relaxing and in one cell of its face, in Y₂C, Y₂C at 2.7 Å"], "other_endings": [], "bonding": "shortest distance across 1.79 Å (C–P, the film's atom first); contacts within 1.17 times their covalent radii and 0.7 Å of both atoms' shortest: C–P 0.7 per nm² at 1.79 Å, C–Mg 1.4 per nm² at 2.32 Å, Y–P 13.7 per nm² at 2.72–3.18 Å, Y–Ge 2.9 per nm² at 3.09–3.14 Å, Y–Mg 1.4 per nm² at 3.21–3.38 Å", "structure": {"cell_A": [[-8.619, 6.023, 0.0], [-5.746, -12.046, 0.0], [0.0, 0.0, 44.8]], "symbols": "P Mg Mg P P Ge Ge P P Ge Ge P P Mg Mg P P Mg Mg P P Ge Ge P P Ge Ge P P Mg Mg P P Mg Mg P P Ge Ge P P Ge Ge P P Mg Mg P P Mg Mg P P Ge Ge P P Ge Ge P P Mg Mg P P Mg Mg P P Ge Ge P P Ge Ge P P Mg Mg P P Mg Mg P P Ge Ge P P Ge Ge P P Mg Mg P P Mg Mg P P Ge Ge P P Ge Ge P P Mg Mg P P Mg Mg P P Ge Ge P P Ge Ge P P Mg Mg P Y C Y Y C Y Y C Y Y C Y Y C Y Y C Y Y C Y Y C Y Y C Y Y C Y Y C Y Y C Y Y C Y Y C Y Y C Y Y C Y Y C Y Y C Y Y C Y Y C Y Y C Y Y C Y Y C Y Y C Y Y C Y", "substrate_atoms": 128, "positions_from_the_learned_potential_A": [[-7.82, -3.91, 6.84], [-8.01, -1.38, 7.57], [-2.28, -1.8, 8.01], [-6.75, 1.08, 7.8], [-1.39, 0.6, 7.87], [-8.55, 2.76, 8.16], [-6.0, -3.95, 8.49], [-4.69, -1.93, 8.93], [-7.2, 4.53, 9.03], [-5.74, 0.04, 9.75], [-2.78, -5.7, 9.68], [-9.92, 2.12, 10.1], [-4.36, 1.74, 10.38], [-5.79, 3.76, 10.99], [-2.93, -2.15, 11.02], [-7.06, -0.42, 11.62], [-1.19, -0.3, 11.58], [-8.62, 1.5, 12.27], [-2.87, 1.5, 12.27], [-7.18, 3.43, 13.06], [-4.31, -2.59, 13.06], [-8.62, 5.2, 13.54], [-5.75, -0.83, 13.54], [-4.48, 1.02, 14.17], [-10.23, 1.02, 14.17], [-5.75, 2.87, 14.8], [-2.87, -3.15, 14.8], [-1.44, -1.39, 15.28], [-7.18, -1.39, 15.28], [-8.62, 0.54, 16.06], [-2.87, 0.54, 16.06], [-7.01, 2.39, 16.69], [-4.14, -3.63, 16.69], [-8.62, 4.24, 17.32], [-5.75, -1.78, 17.32], [-10.06, 0.15, 18.11], [-4.31, 0.15, 18.11], [-2.87, -4.11, 18.59], [-5.75, 1.91, 18.59], [-7.36, -2.26, 19.22], [-1.61, -2.26, 19.22], [-8.62, -0.41, 19.85], [-2.87, -0.41, 19.85], [-4.31, -4.67, 20.33], [-7.18, 1.35, 20.33], [-8.58, 3.33, 21.12], [-5.7, -2.75, 21.05], [-9.9, -0.8, 21.68], [-3.93, -1.07, 21.86], [-2.9, -5.02, 22.37], [-5.89, 0.52, 22.21], [-9.79, 2.7, 23.31], [-4.32, 2.39, 22.97], [-2.55, -1.53, 23.74], [-8.57, -1.28, 23.48], [-7.23, 0.32, 24.53], [-1.17, 0.33, 24.4], [-7.93, 2.57, 24.87], [-5.96, -3.48, 24.96], [-4.15, -1.99, 25.44], [-13.06, -6.67, 27.39], [-10.76, 1.26, 25.39], [-4.75, 0.37, 24.73], [-3.79, 2.14, 26.3], [-4.94, 2.12, 6.84], [-10.88, -7.4, 7.57], [-5.15, -7.82, 8.01], [-9.62, -4.94, 7.8], [-4.26, -5.42, 7.87], [-11.42, -3.27, 8.16], [-3.13, 2.07, 8.49], [-7.56, -7.95, 8.93], [-10.07, -1.5, 9.03], [-8.61, -5.98, 9.75], [-5.65, -11.73, 9.68], [-12.8, -3.91, 10.1], [-7.23, -4.28, 10.38], [-8.66, -2.27, 10.99], [-5.8, -8.17, 11.02], [-9.93, -6.45, 11.62], [-4.07, -6.32, 11.58], [-11.49, -4.52, 12.27], [-5.75, -4.52, 12.27], [-10.06, -2.59, 13.06], [-7.18, -8.62, 13.06], [-11.49, -0.83, 13.54], [-8.62, -6.85, 13.54], [-7.36, -5.0, 14.17], [-13.1, -5.0, 14.17], [-8.62, -3.15, 14.8], [-5.75, -9.18, 14.8], [-4.31, -7.41, 15.28], [-10.06, -7.41, 15.28], [-11.49, -5.48, 16.06], [-5.75, -5.48, 16.06], [-9.88, -3.63, 16.69], [-7.01, -9.66, 16.69], [-11.49, -1.78, 17.32], [-8.62, -7.81, 17.32], [-12.93, -5.88, 18.11], [-7.18, -5.88, 18.11], [-5.75, -10.13, 18.59], [-8.62, -4.11, 18.59], [-10.23, -8.29, 19.22], [-4.48, -8.29, 19.22], [-11.49, -6.44, 19.85], [-5.75, -6.44, 19.85], [-7.18, -10.69, 20.33], [-10.06, -4.67, 20.33], [-11.47, -2.72, 21.12], [-8.6, -8.73, 21.07], [-12.61, -6.97, 21.91], [-7.07, -6.77, 21.73], [-5.61, -11.06, 22.26], [-8.78, -4.95, 22.54], [-12.92, -3.0, 23.21], [-7.18, -3.04, 23.03], [-5.63, -7.14, 23.5], [-5.91, 3.89, 23.86], [-10.19, -4.65, 24.82], [-4.52, -5.26, 24.34], [-11.72, -2.93, 25.23], [-8.18, -9.73, 24.41], [-7.24, -7.74, 25.04], [-10.2, -1.16, 25.06], [-12.59, -5.87, 24.87], [-9.67, -6.94, 25.55], [-5.74, -5.7, 27.77], [-10.22, -8.19, 37.96], [-2.07, -1.35, 37.78], [-8.7, 3.1, 37.83], [-9.93, 1.07, 35.39], [-8.54, 3.14, 35.42], [-12.88, -6.83, 35.37], [-8.45, 3.16, 32.96], [-12.8, -6.81, 32.88], [-10.83, -8.36, 32.81], [-6.46, 1.59, 30.45], [-10.83, -8.36, 30.39], [-9.41, -6.23, 30.19], [-10.9, -8.32, 27.99], [-10.53, 1.08, 27.66], [-9.14, 3.16, 27.63], [-3.9, 0.24, 37.96], [-10.11, 1.06, 37.78], [-8.13, -0.51, 37.83], [-9.35, -2.54, 35.39], [-7.96, -0.47, 35.42], [-6.56, 1.61, 35.37], [-7.87, -0.45, 32.96], [-6.48, 1.62, 32.88], [-4.51, 0.07, 32.81], [-5.9, -2.0, 30.44], [-4.53, 0.03, 30.38], [-3.1, 2.08, 30.26], [-4.35, -0.1, 27.92], [-9.43, -2.7, 27.99], [-8.56, -0.63, 27.22], [-10.8, -4.58, 37.96], [-8.39, -9.78, 37.78], [-6.4, -11.35, 37.83], [-1.88, -1.34, 35.39], [-6.24, -11.31, 35.42], [-4.84, -9.24, 35.37], [-6.15, -11.3, 32.96], [-4.76, -9.22, 32.88], [-11.41, -4.75, 32.81], [-12.77, -6.76, 30.37], [-11.37, -4.72, 30.33], [-9.93, -2.63, 30.22], [-11.15, -4.69, 27.74], [-2.28, -1.33, 28.08], [-1.17, 0.56, 27.34], [-11.37, -0.96, 37.96], [-8.96, -6.16, 37.78], [-6.98, -7.74, 37.83], [-8.2, -9.77, 35.39], [-6.81, -7.7, 35.42], [-5.41, -5.62, 35.37], [-6.72, -7.68, 32.96], [-5.33, -5.61, 32.88], [-11.98, -1.13, 32.81], [-4.67, -9.2, 30.41], [-11.9, -1.12, 30.27], [-10.53, 0.94, 30.1], [-11.88, -1.01, 27.65], [-3.09, 2.06, 27.95], [-7.47, -7.83, 27.76], [-3.33, -3.37, 37.96], [-9.54, -2.55, 37.78], [-7.55, -4.12, 37.83], [-8.78, -6.16, 35.39], [-7.39, -4.09, 35.42], [-5.99, -2.01, 35.37], [-7.3, -4.07, 32.96], [-5.91, -2.0, 32.88], [-3.94, -3.54, 32.81], [-5.25, -5.64, 30.42], [-3.94, -3.52, 30.34], [-2.51, -1.51, 30.35], [-3.87, -3.54, 27.82], [-9.4, -6.45, 27.8], [-8.08, -4.34, 26.95]], "relaxed_positions_A": [[-7.82, -3.91, 6.84], [-8.01, -1.38, 7.57], [-2.28, -1.8, 8.01], [-6.75, 1.08, 7.8], [-1.39, 0.6, 7.87], [-8.55, 2.76, 8.16], [-6.0, -3.95, 8.49], [-4.69, -1.93, 8.93], [-7.2, 4.53, 9.03], [-5.74, 0.04, 9.75], [-2.78, -5.7, 9.68], [-9.92, 2.12, 10.1], [-4.36, 1.74, 10.38], [-5.79, 3.76, 10.99], [-2.93, -2.15, 11.02], [-7.06, -0.42, 11.62], [-1.19, -0.3, 11.58], [-8.62, 1.5, 12.27], [-2.87, 1.5, 12.27], [-7.18, 3.43, 13.06], [-4.31, -2.59, 13.06], [-8.62, 5.2, 13.54], [-5.75, -0.83, 13.54], [-4.48, 1.02, 14.17], [-10.23, 1.02, 14.17], [-5.75, 2.87, 14.8], [-2.87, -3.15, 14.8], [-1.44, -1.39, 15.28], [-7.18, -1.39, 15.28], [-8.62, 0.54, 16.06], [-2.87, 0.54, 16.06], [-7.01, 2.39, 16.69], [-4.14, -3.63, 16.69], [-8.62, 4.24, 17.32], [-5.75, -1.78, 17.32], [-10.06, 0.15, 18.11], [-4.31, 0.15, 18.11], [-2.87, -4.11, 18.59], [-5.75, 1.91, 18.59], [-7.36, -2.26, 19.22], [-1.61, -2.26, 19.22], [-8.62, -0.41, 19.85], [-2.87, -0.41, 19.85], [-4.31, -4.67, 20.33], [-7.18, 1.35, 20.33], [-8.6, 3.32, 21.15], [-5.7, -2.76, 21.07], [-9.92, -0.79, 21.66], [-3.94, -1.07, 21.85], [-2.89, -5.0, 22.36], [-5.89, 0.53, 22.23], [-9.81, 2.7, 23.32], [-4.29, 2.36, 22.99], [-2.59, -1.52, 23.76], [-8.58, -1.27, 23.46], [-7.28, 0.36, 24.5], [-1.12, 0.28, 24.42], [-7.93, 2.63, 24.84], [-6.03, -3.47, 24.98], [-4.24, -1.95, 25.45], [-13.06, -6.66, 27.43], [-10.78, 1.23, 25.39], [-4.84, 0.43, 24.83], [-3.74, 2.16, 26.35], [-4.94, 2.12, 6.84], [-10.88, -7.4, 7.57], [-5.15, -7.82, 8.01], [-9.62, -4.94, 7.8], [-4.26, -5.42, 7.87], [-11.42, -3.27, 8.16], [-3.13, 2.07, 8.49], [-7.56, -7.95, 8.93], [-10.07, -1.5, 9.03], [-8.61, -5.98, 9.75], [-5.65, -11.73, 9.68], [-12.8, -3.91, 10.1], [-7.23, -4.28, 10.38], [-8.66, -2.27, 10.99], [-5.8, -8.17, 11.02], [-9.93, -6.45, 11.62], [-4.07, -6.32, 11.58], [-11.49, -4.52, 12.27], [-5.75, -4.52, 12.27], [-10.06, -2.59, 13.06], [-7.18, -8.62, 13.06], [-11.49, -0.83, 13.54], [-8.62, -6.85, 13.54], [-7.36, -5.0, 14.17], [-13.1, -5.0, 14.17], [-8.62, -3.15, 14.8], [-5.75, -9.18, 14.8], [-4.31, -7.41, 15.28], [-10.06, -7.41, 15.28], [-11.49, -5.48, 16.06], [-5.75, -5.48, 16.06], [-9.88, -3.63, 16.69], [-7.01, -9.66, 16.69], [-11.49, -1.78, 17.32], [-8.62, -7.81, 17.32], [-12.93, -5.88, 18.11], [-7.18, -5.88, 18.11], [-5.75, -10.13, 18.59], [-8.62, -4.11, 18.59], [-10.23, -8.29, 19.22], [-4.48, -8.29, 19.22], [-11.49, -6.44, 19.85], [-5.75, -6.44, 19.85], [-7.18, -10.69, 20.33], [-10.06, -4.67, 20.33], [-11.48, -2.72, 21.13], [-8.6, -8.73, 21.09], [-12.62, -6.97, 21.87], [-7.06, -6.77, 21.76], [-5.6, -11.06, 22.3], [-8.79, -4.94, 22.57], [-12.91, -2.99, 23.21], [-7.21, -3.03, 23.01], [-5.62, -7.14, 23.54], [-5.85, 3.92, 23.8], [-10.16, -4.68, 24.85], [-4.53, -5.21, 24.3], [-11.69, -2.95, 25.23], [-8.14, -9.78, 24.45], [-7.17, -7.82, 25.11], [-10.2, -1.16, 25.05], [-12.55, -5.92, 24.97], [-9.59, -6.95, 25.61], [-5.67, -5.69, 27.72], [-10.29, -8.2, 37.98], [-2.13, -1.35, 37.8], [-8.76, 3.09, 37.85], [-9.99, 1.06, 35.41], [-8.6, 3.13, 35.44], [-12.94, -6.84, 35.39], [-8.51, 3.15, 32.98], [-12.86, -6.82, 32.91], [-10.89, -8.37, 32.84], [-6.48, 1.58, 30.47], [-10.84, -8.36, 30.43], [-9.44, -6.24, 30.27], [-10.88, -8.32, 28.04], [-10.48, 1.09, 27.69], [-9.08, 3.14, 27.66], [-3.97, 0.23, 37.98], [-10.18, 1.06, 37.8], [-8.19, -0.52, 37.85], [-9.41, -2.55, 35.41], [-8.02, -0.48, 35.44], [-6.62, 1.6, 35.39], [-7.94, -0.46, 32.98], [-6.54, 1.61, 32.91], [-4.57, 0.06, 32.84], [-5.91, -2.02, 30.47], [-4.52, 0.05, 30.42], [-3.12, 2.11, 30.32], [-4.34, -0.07, 27.96], [-9.62, -2.62, 28.0], [-8.56, -0.62, 27.24], [-10.86, -4.59, 37.98], [-8.45, -9.79, 37.8], [-6.47, -11.36, 37.85], [-1.95, -1.35, 35.41], [-6.3, -11.32, 35.44], [-4.9, -9.24, 35.39], [-6.21, -11.3, 32.98], [-4.82, -9.23, 32.91], [-11.47, -4.76, 32.84], [-12.81, -6.77, 30.39], [-11.39, -4.71, 30.37], [-9.95, -2.63, 30.29], [-11.18, -4.68, 27.79], [-2.27, -1.35, 28.07], [-1.16, 0.57, 27.4], [-11.43, -0.97, 37.98], [-9.03, -6.17, 37.8], [-7.04, -7.75, 37.85], [-8.27, -9.78, 35.41], [-6.88, -7.71, 35.44], [-5.48, -5.63, 35.39], [-6.79, -7.69, 32.98], [-5.39, -5.62, 32.91], [-12.04, -1.14, 32.84], [-4.7, -9.2, 30.46], [-11.92, -1.12, 30.33], [-10.54, 0.94, 30.15], [-11.8, -1.07, 27.72], [-3.07, 2.08, 28.01], [-7.43, -7.76, 27.87], [-3.39, -3.38, 37.98], [-9.6, -2.56, 37.8], [-7.62, -4.13, 37.85], [-8.84, -6.17, 35.41], [-7.45, -4.09, 35.44], [-6.05, -2.02, 35.39], [-7.36, -4.08, 32.98], [-5.97, -2.0, 32.91], [-4.0, -3.55, 32.84], [-5.28, -5.62, 30.41], [-3.93, -3.52, 30.37], [-2.51, -1.49, 30.37], [-3.82, -3.5, 27.84], [-9.36, -6.4, 27.86], [-8.08, -4.29, 27.15]], "largest_force_eV_per_A": 0.039}, "notes_on_the_results": {"warnings": ["MgGeP₂'s bare levels, and so the dipole, are those of its partly filled plane, and may be far from a real surface's. So may the line-up, where the crystals hardly bond.", "The joined cell has rearranged, moving an atom of P in MgGeP₂ by 2.4 Å, and another search could end elsewhere.", "The crystals have begun to react or mix, and the values include that. These atoms have lost at least half of their shortest bonds to their own crystal, and are bonded to the other: 1 P of MgGeP₂ (from Ge to Y) and 1 P of MgGeP₂ (from Mg to Y).", "Alone, the slab of MgGeP₂ has rearranged, moving an atom of P by 1.3 Å. Its bare levels are that slab's, and the work is measured against it."]}, "run_times": ["structure search with the learned potential PET-MAD and D3 (203 atoms): 569 s on 16 vCPUs (AMD EPYC).", "r²SCAN+rVV10 potentials and edges of a bulk crystal in our DFT code (8 atoms): 5 s on 16 vCPUs (AMD EPYC).", "HSE06 band edges of a bulk crystal in our DFT code (8 atoms): 10 s on 16 vCPUs (AMD EPYC).", "r²SCAN+rVV10 relaxation of a slab in our DFT code, 3 runs (75 to 203 atoms): 86 to 812 s each on 16 vCPUs (Intel Xeon).", "r²SCAN+rVV10 single point of a slab in our DFT code (203 atoms): 378 s on 60 vCPUs (Intel Xeon).", "r²SCAN+rVV10 single point of a slab in our DFT code, 2 runs (75 to 128 atoms): 136 to 209 s each on 16 vCPUs (Intel Xeon)."]}